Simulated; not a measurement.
{"reaction": "Pt(MeCp)(CH3)3 + CF3 → Pt(MeCp)(CH2)(CH3)2 + CHF3", "what": "Abstraction in the gas: CF3 takes H from C.", "abbreviations": {"MeCp": "methylcyclopentadienyl, C6H7"}, "about": "One reaction of two uncharged molecules in the gas. The first is a precursor for atomic layer or chemical vapour deposition, a fragment of one or the product of its earlier exchanges, and the other a co-reactant, etchant, by-product or radical that it may meet. Such reactions run where doses overlap, and are only analogues of those on a surface. The reaction was listed by rule, so the same pair may react faster in another way, and its molecules may never have been made. Each is taken as a monomer, though some, such as BH3 and many of Al's, dimerise. Formulas show which atoms are joined, and no multiple bonds.", "method": {"program": "PySCF 2.15.1, in Gaussian basis sets with density fitting. Elements beyond Kr have scalar-relativistic core potentials, and lighter ones no relativity.", "search": "The learned potential OrbMol-v2 searched each molecule's shapes, conformers and spins. It sought the path from random guesses with the bonds half made, and by drawing the free molecules together, and followed each saddle down on both sides. Isomers of one complex are taken to interconvert freely.", "structures": "The lowest few forms of each molecule and the lowest path's saddles were relaxed in ωB97X-D3(BJ), in def2-TZVP with def2-SVP on C and H. So were that path's intermediates, and the reactants' complex and the deepest one where the potential binds them by over 34 kJ/mol, in one whole spin. That functional also gave the harmonic vibrations (by finite differences), the dipoles, the Mayer bond orders and the Hirshfeld charges, whose free atoms are spherical, spin-restricted Hartree–Fock ones.", "energies": "Single points on those structures in def2-TZVPD, with no counterpoise correction. ωB97M-V is the main method, and each molecule has the spin that is lowest in it. Open shells are unrestricted, and so is a singlet saddle, pair's complex or molecule with a partly filled d shell, where ωB97X-D3(BJ) finds that lower. Those states were tested for stability only in that functional, from which the others start. The d⁰ molecules of Cr, Ru and Os were tested too, unless a doubt says otherwise, but are taken as open shells only where all four functionals prefer that by 8 kJ/mol or more, since exact exchange favours it. Other singlet molecules are restricted and untested. r²SCAN has no exact exchange, and usually puts barriers too low. Spin–orbit coupling is left out, but for the levels of free O, OH and halogen atoms, which are from separate first-order PBE0 runs in our DFT code.", "thermal_terms": "Ideal gases at 1 bar, of rigid rotors with unscaled harmonic vibrations, each in one conformer. The entropy of modes under about 100 cm⁻¹ is damped by Grimme's formula. All the methods share these terms.", "rates": "Transition-state theory from the free reactants over each saddle, with Eckart's tunnelling. That is in series with their meeting, as hard spheres 5 Å across, and with the products' parting, by detailed balance with such a meeting (or for a single product, with its falling apart at kT/h). They're forward rates, in the limit of high pressure, with any complex in a steady state. An error of 10 kJ/mol changes one eightfold at 300 °C. The shared entropies' error can be tenfold too, and isn't in the spread."}, "known_errors": ["Against measurements on small molecules, ωB97M-V missed three of our five marks. Its reaction enthalpies are off by 7 kJ/mol on average (8%) in 27 cases with no transition metal, which passed, and by 20 (24%) in 14 with one, which missed. Its 16 rates of abstraction are off threefold on average, which passed. Its 12 other rates are off twentyfold, and their changes between like cases by 106%, which missed. The worst are its only two of transition metals: Ti(NMe2)4 with NH3 is ten million times too slow, for no known reason, and Fe(CO)4 with H2, which changes spin, 20,000 times too fast. Its 20 activation energies are off by 7 kJ/mol (42%), which missed. In that order CCSD(T), which lacks that Ti case, is off by 6%, 16%, elevenfold, eightfold and 21%. Four more cases have no calculated rate. Nearly all the rates are of silanes and germanes, and none is of Mo, W, Ru, Rh or Ir, nor of an exchange between centres, a silylation, an addition to an oxo or a transfer of O.", "In 47 random cases with a rate, most of them small, a separate search from other random starts gave one over ten times higher in 1 (2%), by 300,000 times, and over ten times lower in 2.", "DFT refines only the potential's lowest saddle for a stage, unless that fails. "], "molecules": {"Pt(MeCp)(CH3)3": {"spin": "singlet", "reacting_bonds": ["C–H 1.10 Å, order 0.96"], "charges_e": ["Pt +0.49", "C -0.22"], "dipole_D": 1.75, "symmetry_number": 1}, "CF3": {"spin": "doublet", "dipole_D": 0.29, "symmetry_number": 3}, "Pt(MeCp)(CH2)(CH3)2": {"spin": "doublet", "charges_e": ["Pt +0.49"], "dipole_D": 1.93, "symmetry_number": 1}, "CHF3": {"spin": "singlet", "reacting_bonds": ["C–H 1.10 Å, order 0.99"], "charges_e": ["C +0.21"], "dipole_D": 1.66, "symmetry_number": 3}}, "reaction_enthalpy_at_298_K_kJ_mol": {"ωB97M-V": -27.8, "PW6B95-D3(BJ)": -22.3, "PBE0-D3(BJ)": -23.0, "r²SCAN-D4": -25.8, "range": "5.5 kJ/mol, 22% of their mean size", "signs": "agree"}, "of_which_zero_point_kJ_mol": -2.1, "reaction_entropy_at_298_K_J_mol_K": 0.0, "ωB97M-V_reaction_free_energy_at_1_bar_kJ_mol": {"100 °C": -28.0, "200 °C": -28.4, "300 °C": -28.9, "400 °C": -29.5}, "paths": [{"whole_spin": "doublet", "tries": 224, "path": "The lowest found. A lower one may exist.", "stages": [{"saddle_between": "the reactants' complex and the products' complex, by descents on the potential, whose saddle is like this one", "imaginary_mode_cm-1": "1533i", "enthalpy_over_the_free_reactants_at_298_K_kJ_mol": {"ωB97M-V": 15.6, "PW6B95-D3(BJ)": 13.4, "PBE0-D3(BJ)": 8.4, "r²SCAN-D4": 2.0, "range": "13.6 kJ/mol, 138% of their mean size", "signs": "too near zero to tell"}, "of_which_zero_point_kJ_mol": -10.2, "entropy_at_298_K_J_mol_K": -168.8, "parting": ["C–H 1.28 Å, order 0.64"], "forming": ["C–H 1.44 Å, order 0.41"], "charge_on_the_first_reactants_atoms_e": 0.08, "spin_on_them": 0.49, "structure_Å": "Pt 0.00 0.00 0.00; C -1.20 -0.11 -1.62; H -1.23 -1.34 -1.95; H -2.25 0.14 -1.40; H -0.85 0.39 -2.53; C 1.51 -0.67 -1.23; H 1.35 -0.37 -2.27; H 1.55 -1.76 -1.18; H 2.47 -0.25 -0.89; C 0.53 1.87 -0.67; H 0.71 1.88 -1.76; H -0.27 2.59 -0.44; H 1.46 2.18 -0.17; C -2.79 -1.61 1.08; H -3.42 -0.86 0.59; H -3.32 -1.98 1.97; H -2.66 -2.46 0.39; C -1.47 -1.03 1.48; C -0.22 -1.72 1.52; H -0.06 -2.76 1.25; C 0.78 -0.81 2.01; H 1.84 -1.04 2.16; C 0.15 0.44 2.26; H 0.64 1.34 2.63; C -1.24 0.32 1.92; H -2.00 1.09 2.03; F -0.74 -3.49 -1.37; C -1.28 -2.73 -2.34; F -0.61 -2.93 -3.48; F -2.56 -3.11 -2.52"}], "lowest_complexes_found": [{"what": "the reactants' complex", "enthalpy_over_the_free_reactants_at_298_K_kJ_mol": {"ωB97M-V": -7.2, "PW6B95-D3(BJ)": -7.1, "PBE0-D3(BJ)": -3.5, "r²SCAN-D4": -6.6, "range": "3.7 kJ/mol, of values near zero", "signs": "agree"}, "entropy_at_298_K_J_mol_K": -157.5, "parting": ["C–H 1.10 Å, order 0.95"], "forming": ["C–H 2.81 Å, order 0.00"], "charge_on_the_first_reactants_atoms_e": -0.03, "spin_on_them": 0.06}]}], "rates": {"°C": [100, 200, 300, 400], "log10_rate_constant_cm3_per_molecule_and_s": {"ωB97M-V": [-16.9, -16.5, -16.2, -16.0], "PW6B95-D3(BJ)": [-16.6, -16.3, -16.0, -15.8], "PBE0-D3(BJ)": [-16.0, -15.8, -15.6, -15.4], "r²SCAN-D4": [-15.5, -15.3, -15.2, -15.1], "range": [1.4, 1.2, 1.0, 0.9]}, "ωB97M-V_log10_chance_per_collision": [-7.4, -7.1, -6.8, -6.6], "ωB97M-V_limited_at_300_°C_by": "a saddle", "ωB97M-V_tunnelling_factor_at_the_highest_saddle": [3.8, 2.4, 1.8, 1.6]}, "run_times": ["search over shapes, conformers and spins, with the learned potential OrbMol-v2, 2 runs (25 to 26 atoms): 144 to 195 s each on 16 vCPUs (AMD EPYC).", "ωB97X-D3(BJ) relaxations and vibrations, and single points in four functionals, in PySCF, 2 runs (25 to 26 atoms): 2,424 to 4,001 s each on 8 vCPUs (AMD EPYC, Intel Xeon).", "search over shapes, conformers and spins, with the learned potential OrbMol-v2, 2 runs (4 to 5 atoms): 11 to 12 s each on 4 vCPUs (AMD EPYC, Intel Xeon).", "ωB97X-D3(BJ) relaxations and vibrations, and single points in four functionals, in PySCF, 2 runs (4 to 5 atoms): 54 to 77 s each on 4 vCPUs (AMD EPYC).", "search for a reaction's path, with the learned potential OrbMol-v2, 2 runs (30 atoms): 1,339 to 1,545 s each on 16 vCPUs (AMD EPYC).", "ωB97X-D3(BJ) saddle search and vibrations, and single points in four functionals, in PySCF (30 atoms): 5,246 s on 16 vCPUs (AMD EPYC).", "ωB97X-D3(BJ) relaxation of a complex, its vibrations, and single points in four functionals, in PySCF (30 atoms): 15,699 s on 16 vCPUs (AMD EPYC)."]}